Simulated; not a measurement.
{"material": "P31c Si₃N₄(10-10) on P-3m1 BaMg₂P₂(0001)", "family": "junctions of semiconductors and insulators", "design": {"substrate": "BaMg2P2", "film": "Si3N4 P31c", "fit": 1}, "method": "One abrupt interface between two stoichiometric slabs in vacuum, at 0 K, with the film strained to the substrate. Indices are on the axes of each space group's standard setting. Each crystal was relaxed beforehand in r²SCAN+rVV10 in VASP. The learned potential PET-MAD ranked its faces and endings, and with D3 chose the arrangement, and but for magnetic metals and some other magnets set the film's thinning and inner displacements and each slab's far face, which DFT holds as they are. r²SCAN+rVV10 in our DFT code (PAW, 480 eV, dipole correction) relaxed up to 6 Å on each side of the interface, and the same atoms of each slab alone, for up to three pairs of endings. The values are those of the pair with the highest work of separation less the cost of its two cuts, which is the potential's less what the bare slabs gain in DFT. Band edges are those of the unstrained bulk crystals in HSE06, plus any spin–orbit shift from r²SCAN in VASP, lined up by the atoms' potentials in each slab's middle, and followed to the interface along any field there.", "check_against_measurements": {"summary": "The valence offsets were compared with published measurements on 103 pairs, whatever face was measured, and the conduction offsets on 40, many of them derived from measured gaps. They were 0.91 and 0.93 eV off (root mean square). Half of the valence offsets were within 0.38 eV, but 19 missed by over 1 eV, and the worst by 3.9 eV. Sorted afterwards, those with a face that is said to be made neutral by a partly filled plane, or with a warning of a field, did no better than predicting no change, and those with a gap of over 6 eV were about 1.2 eV off. The work and the dipole are unchecked. About a fifth of the library was added after this comparison: most of its magnets, ordered alloys and semimetals, every crystal of over 24 atoms, and those with Pr, Nd or a noble gas.", "properties": {"valence offset": {"bar": "missed, with a mean error in a change of 0.92 eV, against a bar of 0.35 and 1.76 for predicting no change", "least_change_taken_as_resolved": "0.95 eV"}, "conduction offset": {"bar": "missed, with a mean error in a change of 0.70 eV, against a bar of 0.35 and 1.42 for predicting no change", "least_change_taken_as_resolved": "0.95 eV"}}}, "warnings": ["Only those faces of Si₃N₄ that have small cells were tried, so it may have one of lower energy.", "Nothing tests how far the two crystals would react in time, or whether this interface could be grown. Other faces, endings or oxygen contents can give very different values."], "caution": "Some of these results are doubtful; see the notes after them.", "substrate": {"formula": "BaMg2P2", "space_group": "P-3m1", "lattice_lengths_A": [4.35, 4.35, 7.578], "face": "(0001)", "cells_in_the_ending": 1, "outer_planes_before_relaxing": "Mg, P at 0.8 Å, Ba at 2.9 Å", "on_the_relaxed_bare_face": "each element's outermost atom lies at a depth of 0.0 Å for Mg, 0.6 Å for P and 2.7 Å for Ba", "hse06_gap_eV": 1.76, "r2scan_rvv10_gap_without_spin_orbit_coupling_eV": 1.44, "spin_orbit_coupling_included": true, "bare_ionisation_energy_eV": 4.38, "bare_electron_affinity_eV": 2.63}, "film": {"formula": "Si3N4", "space_group": "P31c", "lattice_lengths_A": [7.744, 7.744, 5.614], "face": "(10-10)", "cells_in_the_ending": 1, "outer_planes_before_relaxing": "Si, SiN at 0.7 Å, N₄ at 1.2 Å, Si at 1.7 Å (the cut goes through a plane of Si₂, and leaves it partly filled, with Si)", "on_the_relaxed_bare_face": "each element's outermost atom lies at a depth of 0.0 Å for Si and 0.1 Å for N", "note": "The lattice lengths are the unstrained crystal's, and the bare levels the strained film's.", "hse06_gap_eV": 6.14, "r2scan_rvv10_gap_without_spin_orbit_coupling_eV": 5.31, "spin_orbit_coupling_included": false, "bare_ionisation_energy_eV": 6.76, "bare_electron_affinity_eV": 0.61}, "fit": "3 cells of Si₃N₄(10-10) on 8 of BaMg₂P₂(0001), with [1-210] along [1-100], in 131.1 Å² and 372 atoms; the film is strained by +3.3% and −2.7% in the plane and −0.1% along its normal", "values": {"valence_offset_eV": -1.2, "conduction_offset_eV": 3.19, "work_of_separation_J_per_m2": 1.99, "shortest_distance_across_A": 2.01, "interface_dipole_eV": 1.17, "alignment": "straddling (type I), with the lower conduction edge in BaMg₂P₂ and the higher valence edge in BaMg₂P₂"}, "standard_errors": {}, "definitions": {"valence_offset_eV": "The film's valence edge less the substrate's.", "conduction_offset_eV": "The film's conduction edge less the substrate's.", "work_of_separation_J_per_m2": "The energy to part the interface into two relaxed slabs, with the film still strained.", "shortest_distance_across_A": "The shortest distance between an atom of the substrate and one of the film.", "interface_dipole_eV": "How far joining raises the film's levels against the substrate's, from where a common vacuum level puts them."}, "search": ["the learned potential PET-MAD, with D3's dispersion, relaxed 32 placings of 2 pairs of endings, and has a work of separation of 2.02 J/m² for this one", "BaMg₂P₂ ends, before relaxing and in one cell of its face, in Mg, P at 0.8 Å, Ba at 2.9 Å", "Si₃N₄ ends, before relaxing and in one cell of its face, in Si, SiN at 0.7 Å, N₄ at 1.2 Å, Si at 1.7 Å (the cut goes through a plane of Si₂, and leaves it partly filled, with Si)"], "other_endings": ["in the same DFT with Si₃N₄ ending in N₂, Si₂N at 0.5 Å, Si at 1.1 Å, Si at 1.7 Å (the cut goes through a plane of N₄, and leaves it partly filled, with N₂), which ranks 1.18 J/m² behind: valence offset −1.75 eV, conduction offset +2.64 eV, dipole +2.27 eV and work of separation 1.09 J/m², with a bare ionisation energy of 8.40 eV for Si₃N₄ and N–P nearest across (its joined cell's furthest atom, of Si, moved 2.04 Å; less sure, for next to no gap in the joined cell, a rearranged joined cell and a rearranged bare slab)"], "bonding": "shortest distance across 2.01 Å (N–Mg, the film's atom first); contacts within 1.17 times their covalent radii and 0.7 Å of both atoms' shortest: N–Mg 6.9 per nm² at 2.01–2.40 Å, Si–P 3.8 per nm² at 2.22–2.34 Å, Si–Mg 2.3 per nm² at 2.58–2.76 Å", "structure": {"cell_A": [[0.0, 7.534, 0.0], [-17.4, 0.0, 0.0], [0.0, 0.0, 56.0]], "symbols": "Mg P Ba P Mg Mg P Ba P Mg Mg P Ba P Mg Mg P Ba P Mg Mg P Ba P Mg Mg P Ba P Mg Mg P Ba P Mg Mg P Ba P Mg Mg P Ba P Mg Mg P Ba P Mg Mg P Ba P Mg Mg P Ba P Mg Mg P Ba P Mg Mg P Ba P Mg Mg P Ba P Mg Mg P Ba P Mg Mg P Ba P Mg Mg P Ba P Mg Mg P Ba P Mg Mg P Ba P Mg Mg P Ba P Mg Mg P Ba P Mg Mg P Ba P Mg Mg P Ba P Mg Si Si N N N N N Si Si Si Si N N N N N N Si Si Si Si N N N N N Si Si Si Si N N N N N Si Si Si Si N N N N N N Si Si Si Si N N N N N Si Si Si Si N N N N N Si Si Si Si N N N N N N Si Si Si Si N N N N N Si Si Si Si N N N N N Si Si Si Si N N N N N N Si Si Si Si N N N N N Si Si Si Si N N N N N Si Si Si Si N N N N N N Si Si Si Si N N N N N Si Si Si Si N N N N N Si Si Si Si N N N N N N Si Si Si Si N N N N N Si Si Si Si N N N N N Si Si Si Si N N N N N N Si Si Si Si N N N N N Si Si Si Si N N N N N Si Si Si Si N N N N N N Si Si Si Si N N N N N Si Si Si Si N N N N N Si Si Si Si N N N N N N Si Si Si Si N N N N N Si Si", "substrate_atoms": 120, "positions_from_the_learned_potential_A": [[-10.88, 1.26, 7.38], [-13.05, 2.51, 7.93], [-13.05, 0.0, 10.11], [-10.88, 1.26, 12.2], [-13.05, 2.51, 12.95], [-10.88, 1.26, 14.81], [-13.05, 2.51, 15.57], [-13.05, -0.0, 17.67], [-10.88, 1.26, 19.77], [-13.05, 2.51, 20.53], [-10.88, 1.26, 22.39], [-13.05, 2.51, 23.15], [-13.03, 0.19, 25.34], [-10.67, 1.28, 27.37], [-13.83, 3.99, 29.47], [-13.06, 5.02, 7.38], [-15.23, 6.28, 7.93], [-15.22, 3.77, 10.11], [-13.05, 5.02, 12.2], [-15.23, 6.28, 12.95], [-13.05, 5.02, 14.81], [-15.23, 6.28, 15.57], [-15.23, 3.77, 17.67], [-13.05, 5.02, 19.77], [-15.23, 6.28, 20.53], [-13.05, 5.02, 22.39], [-15.23, 6.28, 23.15], [-15.21, 3.84, 25.29], [-13.02, 5.66, 27.65], [-15.81, 6.3, 28.41], [-6.53, 1.26, 7.38], [-8.7, 2.51, 7.93], [-8.7, 0.0, 10.11], [-6.52, 1.26, 12.2], [-8.7, 2.51, 12.95], [-6.52, 1.26, 14.81], [-8.7, 2.51, 15.57], [-8.7, -0.0, 17.67], [-6.52, 1.26, 19.77], [-8.7, 2.51, 20.53], [-6.52, 1.26, 22.39], [-8.7, 2.51, 23.15], [-8.66, 0.03, 25.25], [-6.58, 1.16, 27.55], [-8.77, 3.0, 28.34], [-8.71, 5.02, 7.38], [-10.88, 6.28, 7.93], [-10.87, 3.77, 10.11], [-8.7, 5.02, 12.2], [-10.88, 6.28, 12.95], [-8.7, 5.02, 14.81], [-10.88, 6.28, 15.57], [-10.88, 3.77, 17.67], [-8.7, 5.02, 19.77], [-10.88, 6.28, 20.53], [-8.7, 5.02, 22.39], [-10.88, 6.28, 23.15], [-10.88, 3.8, 25.29], [-8.59, 5.02, 26.98], [-10.37, 6.1, 28.36], [-2.18, 1.26, 7.38], [-4.35, 2.51, 7.93], [-4.35, 0.0, 10.11], [-2.17, 1.26, 12.2], [-4.35, 2.51, 12.95], [-2.17, 1.26, 14.81], [-4.35, 2.51, 15.57], [-4.35, -0.0, 17.67], [-2.17, 1.26, 19.77], [-4.35, 2.51, 20.53], [-2.17, 1.26, 22.39], [-4.35, 2.51, 23.15], [-4.35, 7.46, 25.33], [-2.05, 1.14, 27.47], [-4.3, 2.62, 28.15], [-4.36, 5.02, 7.38], [-6.53, 6.28, 7.93], [-6.52, 3.77, 10.11], [-4.35, 5.02, 12.2], [-6.52, 6.28, 12.95], [-4.35, 5.02, 14.81], [-6.52, 6.28, 15.57], [-6.52, 3.77, 17.67], [-4.35, 5.02, 19.77], [-6.52, 6.28, 20.53], [-4.35, 5.02, 22.39], [-6.52, 6.28, 23.15], [-6.53, 3.67, 25.15], [-4.35, 4.86, 27.06], [-6.47, 5.53, 28.24], [-15.23, 1.26, 7.38], [-0.0, 2.51, 7.93], [-17.4, 0.0, 10.11], [-15.23, 1.26, 12.2], [-0.0, 2.51, 12.95], [-15.23, 1.26, 14.81], [-0.0, 2.51, 15.57], [0.0, 0.0, 17.67], [-15.23, 1.26, 19.77], [-0.0, 2.51, 20.53], [-15.23, 1.26, 22.39], [-0.0, 2.51, 23.15], [-0.04, 7.5, 25.2], [-15.54, 1.31, 27.36], [-0.13, 2.71, 27.97], [-0.01, 5.02, 7.38], [-2.18, 6.28, 7.93], [-2.17, 3.77, 10.11], [-0.0, 5.02, 12.2], [-2.17, 6.28, 12.95], [-0.0, 5.02, 14.81], [-2.17, 6.28, 15.57], [-2.17, 3.77, 17.67], [-0.0, 5.02, 19.77], [-2.17, 6.28, 20.53], [-0.0, 5.02, 22.39], [-2.17, 6.28, 23.15], [-2.19, 3.71, 25.11], [-0.11, 4.99, 27.08], [-2.25, 5.2, 28.39], [-4.28, 7.52, 48.62], [-1.25, 1.47, 48.08], [-0.13, 0.24, 48.53], [-2.92, 0.81, 48.19], [-0.8, 2.96, 48.41], [-15.97, 5.9, 48.14], [-1.55, 5.38, 47.78], [-0.21, 6.29, 47.55], [-3.07, 5.48, 47.06], [-3.04, 0.81, 46.37], [-1.27, 3.77, 47.03], [-2.99, 3.94, 46.36], [-1.49, 1.49, 46.23], [-0.12, 6.75, 45.89], [-3.1, 6.73, 45.87], [-16.07, 1.59, 45.9], [-0.02, 4.05, 45.75], [-4.28, 3.25, 45.44], [-0.15, 0.83, 45.37], [-0.17, 5.47, 44.78], [-3.08, 6.41, 44.21], [-16.14, 5.59, 43.79], [-1.62, 5.55, 43.82], [-3.98, 3.01, 43.71], [-0.09, 0.89, 43.64], [-2.98, 0.36, 43.33], [-4.32, 1.45, 43.06], [-4.32, 4.33, 42.66], [-1.42, 0.56, 42.54], [-1.42, 5.22, 42.14], [-0.08, 4.13, 41.87], [-2.99, 4.66, 41.56], [-1.08, 6.78, 41.48], [-16.13, 1.81, 41.37], [-1.64, 1.82, 41.36], [-0.19, 2.67, 40.94], [-3.1, 1.72, 40.4], [-3.09, 4.61, 39.82], [-1.4, 7.01, 39.8], [-2.98, 0.22, 39.56], [-1.63, 5.38, 39.26], [-0.19, 2.99, 39.25], [-3.09, 2.99, 39.25], [-16.12, 5.38, 39.23], [-0.07, 0.22, 38.94], [-4.3, 7.0, 38.7], [-0.19, 4.61, 38.68], [-0.2, 1.72, 38.1], [-3.09, 2.67, 37.56], [-16.13, 1.82, 37.14], [-1.63, 1.81, 37.12], [-3.98, 6.78, 37.01], [-0.09, 4.66, 36.94], [-2.98, 4.13, 36.63], [-4.32, 5.22, 36.36], [-4.32, 0.56, 35.95], [-1.42, 4.33, 35.84], [-1.42, 1.45, 35.43], [-0.08, 0.36, 35.17], [-3.0, 0.94, 34.87], [-1.12, 3.03, 34.74], [-16.14, 5.55, 34.67], [-1.62, 5.6, 34.68], [-0.18, 6.44, 34.21], [-3.07, 5.5, 33.73], [-3.05, 0.9, 33.15], [-1.39, 3.28, 33.02], [-2.93, 4.1, 32.7], [-1.59, 1.63, 32.53], [-0.18, 6.76, 32.51], [-3.01, 6.8, 32.68], [-16.11, 1.67, 32.55], [-0.09, 3.99, 32.05], [-4.26, 3.87, 31.51], [-0.13, 0.86, 31.99], [-0.13, 5.54, 31.24], [-3.06, 6.42, 31.02], [-16.08, 5.61, 30.39], [-1.54, 6.0, 30.2], [-3.91, 2.98, 30.11], [-0.02, 0.95, 30.19], [-3.08, 0.37, 30.2], [-4.27, 1.46, 30.64], [-1.5, 0.29, 29.48], [-10.08, 7.52, 48.62], [-7.05, 1.47, 48.08], [-5.94, 0.24, 48.53], [-8.72, 0.81, 48.19], [-6.6, 2.96, 48.41], [-4.37, 5.9, 48.14], [-7.35, 5.38, 47.78], [-6.01, 6.29, 47.55], [-8.87, 5.48, 47.06], [-8.84, 0.81, 46.37], [-7.07, 3.77, 47.03], [-8.79, 3.94, 46.36], [-7.29, 1.49, 46.23], [-5.92, 6.75, 45.89], [-8.9, 6.73, 45.87], [-4.47, 1.59, 45.9], [-5.82, 4.05, 45.75], [-10.08, 3.25, 45.44], [-5.95, 0.83, 45.37], [-5.97, 5.47, 44.78], [-8.88, 6.41, 44.21], [-4.54, 5.59, 43.79], [-7.42, 5.55, 43.82], [-9.78, 3.01, 43.71], [-5.89, 0.89, 43.64], [-8.78, 0.36, 43.33], [-10.12, 1.45, 43.06], [-10.12, 4.33, 42.66], [-7.22, 0.56, 42.54], [-7.22, 5.22, 42.14], [-5.88, 4.13, 41.87], [-8.79, 4.66, 41.56], [-6.88, 6.78, 41.48], [-4.53, 1.81, 41.37], [-7.44, 1.82, 41.36], [-5.99, 2.67, 40.94], [-8.9, 1.72, 40.4], [-8.89, 4.61, 39.82], [-7.2, 7.01, 39.8], [-8.78, 0.22, 39.56], [-7.43, 5.38, 39.26], [-5.99, 2.99, 39.25], [-8.89, 2.99, 39.25], [-4.52, 5.38, 39.23], [-5.87, 0.22, 38.94], [-10.1, 7.0, 38.7], [-5.99, 4.61, 38.68], [-6.0, 1.72, 38.1], [-8.89, 2.67, 37.56], [-4.53, 1.82, 37.14], [-7.43, 1.81, 37.12], [-9.78, 6.78, 37.01], [-5.89, 4.66, 36.94], [-8.78, 4.13, 36.63], [-10.12, 5.22, 36.36], [-10.12, 0.56, 35.95], [-7.22, 4.33, 35.84], [-7.22, 1.45, 35.43], [-5.88, 0.36, 35.17], [-8.8, 0.89, 34.86], [-6.89, 3.02, 34.76], [-4.53, 5.54, 34.68], [-7.46, 5.57, 34.66], [-6.01, 6.4, 34.3], [-8.92, 5.47, 33.65], [-8.93, 0.83, 33.12], [-7.22, 3.28, 33.05], [-8.79, 4.0, 32.72], [-7.46, 1.63, 32.63], [-6.04, 6.76, 32.66], [-8.87, 6.75, 32.53], [-4.45, 1.58, 32.41], [-5.97, 4.03, 32.09], [-10.08, 3.19, 31.77], [-6.03, 0.84, 32.21], [-6.01, 5.63, 31.39], [-8.92, 6.42, 30.83], [-4.42, 5.47, 30.74], [-7.23, 6.05, 30.2], [-9.82, 2.85, 30.11], [-5.89, 0.9, 30.5], [-8.88, 0.33, 29.87], [-10.32, 1.33, 29.56], [-7.17, 0.33, 29.52], [-15.88, 7.52, 48.62], [-12.85, 1.47, 48.08], [-11.74, 0.24, 48.53], [-14.52, 0.81, 48.19], [-12.4, 2.96, 48.41], [-10.17, 5.9, 48.14], [-13.15, 5.38, 47.78], [-11.81, 6.29, 47.55], [-14.67, 5.48, 47.06], [-14.64, 0.81, 46.37], [-12.87, 3.77, 47.03], [-14.59, 3.94, 46.36], [-13.09, 1.49, 46.23], [-11.72, 6.75, 45.89], [-14.7, 6.73, 45.87], [-10.27, 1.59, 45.9], [-11.62, 4.05, 45.75], [-15.88, 3.25, 45.44], [-11.75, 0.83, 45.37], [-11.77, 5.47, 44.78], [-14.68, 6.41, 44.21], [-10.34, 5.59, 43.79], [-13.22, 5.55, 43.82], [-15.58, 3.01, 43.71], [-11.69, 0.89, 43.64], [-14.58, 0.36, 43.33], [-15.92, 1.45, 43.06], [-15.92, 4.33, 42.66], [-13.02, 0.56, 42.54], [-13.02, 5.22, 42.14], [-11.68, 4.13, 41.87], [-14.59, 4.66, 41.56], [-12.68, 6.78, 41.48], [-10.33, 1.81, 41.37], [-13.24, 1.82, 41.36], [-11.79, 2.67, 40.94], [-14.7, 1.72, 40.4], [-14.69, 4.61, 39.82], [-13.0, 7.01, 39.8], [-14.58, 0.22, 39.56], [-13.23, 5.38, 39.26], [-11.79, 2.99, 39.25], [-14.69, 2.99, 39.25], [-10.32, 5.38, 39.23], [-11.67, 0.22, 38.94], [-15.9, 7.0, 38.7], [-11.79, 4.61, 38.68], [-11.8, 1.72, 38.1], [-14.69, 2.67, 37.56], [-10.33, 1.82, 37.14], [-13.23, 1.81, 37.12], [-15.58, 6.78, 37.01], [-11.69, 4.66, 36.94], [-14.58, 4.13, 36.63], [-15.92, 5.22, 36.36], [-15.92, 0.56, 35.95], [-13.02, 4.33, 35.84], [-13.02, 1.45, 35.43], [-11.68, 0.36, 35.17], [-14.6, 0.92, 34.88], [-12.69, 3.01, 34.76], [-10.33, 5.55, 34.67], [-13.24, 5.59, 34.69], [-11.79, 6.43, 34.27], [-14.69, 5.48, 33.73], [-14.7, 0.88, 33.15], [-12.98, 3.23, 33.06], [-14.55, 4.03, 32.78], [-13.22, 1.59, 32.56], [-11.76, 6.72, 32.6], [-14.72, 6.79, 32.66], [-10.34, 1.6, 32.49], [-11.67, 3.92, 32.13], [-15.86, 3.26, 31.85], [-11.79, 0.78, 32.01], [-11.68, 5.48, 31.41], [-14.75, 6.36, 31.04], [-10.33, 5.63, 30.39], [-13.18, 5.71, 30.55], [-15.32, 2.9, 30.24], [-11.79, 0.65, 30.24], [-14.56, 0.15, 29.93], [-15.7, 1.4, 29.58], [-12.97, 7.14, 29.47]], "relaxed_positions_A": [[-10.88, 1.26, 7.38], [-13.05, 2.51, 7.93], [-13.05, 0.0, 10.11], [-10.88, 1.26, 12.2], [-13.05, 2.51, 12.95], [-10.88, 1.26, 14.81], [-13.05, 2.51, 15.57], [-13.05, 0.0, 17.67], [-10.88, 1.26, 19.77], [-13.05, 2.51, 20.53], [-10.88, 1.26, 22.39], [-13.05, 2.51, 23.15], [-13.03, 0.2, 25.34], [-10.68, 1.28, 27.36], [-13.83, 4.0, 29.48], [-13.06, 5.02, 7.38], [-15.23, 6.28, 7.93], [-15.22, 3.77, 10.11], [-13.05, 5.02, 12.2], [-15.23, 6.28, 12.95], [-13.05, 5.02, 14.81], [-15.23, 6.28, 15.57], [-15.23, 3.77, 17.67], [-13.05, 5.02, 19.77], [-15.23, 6.28, 20.53], [-13.05, 5.02, 22.39], [-15.23, 6.28, 23.15], [-15.19, 3.85, 25.3], [-13.03, 5.67, 27.64], [-15.82, 6.3, 28.43], [-6.53, 1.26, 7.38], [-8.7, 2.51, 7.93], [-8.7, 0.0, 10.11], [-6.52, 1.26, 12.2], [-8.7, 2.51, 12.95], [-6.52, 1.26, 14.81], [-8.7, 2.51, 15.57], [-8.7, 0.0, 17.67], [-6.52, 1.26, 19.77], [-8.7, 2.51, 20.53], [-6.52, 1.26, 22.39], [-8.7, 2.51, 23.15], [-8.66, 0.03, 25.24], [-6.58, 1.16, 27.55], [-8.76, 3.0, 28.35], [-8.71, 5.02, 7.38], [-10.88, 6.28, 7.93], [-10.87, 3.77, 10.11], [-8.7, 5.02, 12.2], [-10.88, 6.28, 12.95], [-8.7, 5.02, 14.81], [-10.88, 6.28, 15.57], [-10.88, 3.77, 17.67], [-8.7, 5.02, 19.77], [-10.88, 6.28, 20.53], [-8.7, 5.02, 22.39], [-10.88, 6.28, 23.15], [-10.9, 3.81, 25.31], [-8.59, 5.02, 27.0], [-10.38, 6.1, 28.37], [-2.18, 1.26, 7.38], [-4.35, 2.51, 7.93], [-4.35, 0.0, 10.11], [-2.17, 1.26, 12.2], [-4.35, 2.51, 12.95], [-2.17, 1.26, 14.81], [-4.35, 2.51, 15.57], [-4.35, 0.0, 17.67], [-2.17, 1.26, 19.77], [-4.35, 2.51, 20.53], [-2.17, 1.26, 22.39], [-4.35, 2.51, 23.15], [-4.35, 7.47, 25.36], [-2.04, 1.17, 27.46], [-4.32, 2.61, 28.15], [-4.36, 5.02, 7.38], [-6.53, 6.28, 7.93], [-6.52, 3.77, 10.11], [-4.35, 5.02, 12.2], [-6.52, 6.28, 12.95], [-4.35, 5.02, 14.81], [-6.52, 6.28, 15.57], [-6.52, 3.77, 17.67], [-4.35, 5.02, 19.77], [-6.52, 6.28, 20.53], [-4.35, 5.02, 22.39], [-6.52, 6.28, 23.15], [-6.54, 3.67, 25.16], [-4.35, 4.86, 27.06], [-6.46, 5.51, 28.27], [-15.23, 1.26, 7.38], [-0.0, 2.51, 7.93], [-17.4, 0.0, 10.11], [-15.23, 1.26, 12.2], [0.0, 2.51, 12.95], [-15.23, 1.26, 14.81], [0.0, 2.51, 15.57], [0.0, 0.0, 17.67], [-15.23, 1.26, 19.77], [0.0, 2.51, 20.53], [-15.23, 1.26, 22.39], [0.0, 2.51, 23.15], [-0.03, 7.51, 25.21], [-15.52, 1.32, 27.36], [-0.11, 2.71, 28.0], [-0.01, 5.02, 7.38], [-2.18, 6.28, 7.93], [-2.17, 3.77, 10.11], [0.0, 5.02, 12.2], [-2.17, 6.28, 12.95], [0.0, 5.02, 14.81], [-2.17, 6.28, 15.57], [-2.17, 3.77, 17.67], [0.0, 5.02, 19.77], [-2.17, 6.28, 20.53], [0.0, 5.02, 22.39], [-2.17, 6.28, 23.15], [-2.18, 3.71, 25.12], [-0.12, 4.99, 27.09], [-2.28, 5.12, 28.45], [-4.28, 7.51, 48.64], [-1.25, 1.46, 48.1], [-0.14, 0.23, 48.55], [-2.93, 0.81, 48.2], [-0.8, 2.96, 48.42], [-15.97, 5.89, 48.16], [-1.55, 5.38, 47.8], [-0.21, 6.29, 47.56], [-3.07, 5.48, 47.08], [-3.04, 0.8, 46.38], [-1.27, 3.76, 47.05], [-2.99, 3.94, 46.37], [-1.49, 1.49, 46.25], [-0.12, 6.75, 45.91], [-3.1, 6.73, 45.89], [-16.07, 1.59, 45.92], [-0.02, 4.05, 45.77], [-4.28, 3.25, 45.46], [-0.15, 0.83, 45.39], [-0.17, 5.47, 44.8], [-3.08, 6.41, 44.23], [-16.14, 5.59, 43.81], [-1.62, 5.55, 43.84], [-3.98, 3.01, 43.73], [-0.1, 0.89, 43.66], [-2.98, 0.36, 43.34], [-4.33, 1.45, 43.08], [-4.32, 4.33, 42.67], [-1.42, 0.56, 42.56], [-1.42, 5.22, 42.15], [-0.08, 4.13, 41.89], [-2.99, 4.66, 41.57], [-1.08, 6.77, 41.5], [-16.13, 1.81, 41.39], [-1.64, 1.81, 41.38], [-0.2, 2.67, 40.96], [-3.1, 1.72, 40.42], [-3.1, 4.6, 39.84], [-1.4, 7.0, 39.81], [-2.98, 0.22, 39.57], [-1.63, 5.38, 39.28], [-0.19, 2.99, 39.26], [-3.09, 2.99, 39.26], [-16.13, 5.38, 39.25], [-0.08, 0.22, 38.96], [-4.3, 7.0, 38.72], [-0.19, 4.61, 38.69], [-0.2, 1.72, 38.12], [-3.09, 2.67, 37.57], [-16.14, 1.81, 37.15], [-1.63, 1.81, 37.14], [-3.98, 6.77, 37.03], [-0.1, 4.66, 36.96], [-2.98, 4.13, 36.64], [-4.33, 5.22, 36.38], [-4.32, 0.56, 35.97], [-1.42, 4.33, 35.86], [-1.42, 1.45, 35.45], [-0.08, 0.36, 35.18], [-3.01, 0.94, 34.88], [-1.13, 3.02, 34.75], [-16.14, 5.54, 34.69], [-1.62, 5.59, 34.69], [-0.18, 6.44, 34.22], [-3.07, 5.5, 33.74], [-3.04, 0.9, 33.16], [-1.39, 3.28, 33.03], [-2.93, 4.1, 32.7], [-1.59, 1.63, 32.54], [-0.17, 6.76, 32.52], [-3.02, 6.8, 32.68], [-16.11, 1.67, 32.55], [-0.09, 3.99, 32.07], [-4.25, 3.86, 31.52], [-0.13, 0.86, 31.99], [-0.13, 5.54, 31.26], [-3.06, 6.42, 31.02], [-16.08, 5.59, 30.4], [-1.53, 6.0, 30.21], [-3.9, 2.98, 30.1], [-0.02, 0.94, 30.18], [-3.08, 0.37, 30.19], [-4.27, 1.46, 30.63], [-1.51, 0.29, 29.47], [-10.08, 7.51, 48.64], [-7.05, 1.46, 48.1], [-5.94, 0.23, 48.55], [-8.73, 0.81, 48.2], [-6.6, 2.96, 48.42], [-4.37, 5.89, 48.16], [-7.35, 5.38, 47.8], [-6.01, 6.29, 47.56], [-8.87, 5.48, 47.08], [-8.84, 0.8, 46.38], [-7.07, 3.76, 47.05], [-8.79, 3.94, 46.37], [-7.29, 1.49, 46.25], [-5.92, 6.75, 45.91], [-8.9, 6.73, 45.89], [-4.47, 1.59, 45.92], [-5.82, 4.05, 45.77], [-10.08, 3.25, 45.46], [-5.95, 0.83, 45.39], [-5.97, 5.47, 44.8], [-8.88, 6.41, 44.23], [-4.54, 5.59, 43.81], [-7.42, 5.55, 43.84], [-9.78, 3.01, 43.73], [-5.9, 0.89, 43.66], [-8.78, 0.36, 43.34], [-10.13, 1.45, 43.08], [-10.12, 4.33, 42.67], [-7.22, 0.56, 42.56], [-7.22, 5.22, 42.15], [-5.88, 4.13, 41.89], [-8.79, 4.66, 41.57], [-6.88, 6.77, 41.5], [-4.53, 1.81, 41.39], [-7.44, 1.81, 41.38], [-6.0, 2.67, 40.96], [-8.9, 1.72, 40.42], [-8.9, 4.6, 39.84], [-7.2, 7.0, 39.81], [-8.78, 0.22, 39.57], [-7.43, 5.38, 39.28], [-5.99, 2.99, 39.26], [-8.89, 2.99, 39.26], [-4.53, 5.38, 39.25], [-5.88, 0.22, 38.96], [-10.1, 7.0, 38.72], [-5.99, 4.61, 38.69], [-6.0, 1.72, 38.12], [-8.89, 2.67, 37.57], [-4.54, 1.81, 37.15], [-7.43, 1.81, 37.14], [-9.78, 6.77, 37.03], [-5.9, 4.66, 36.96], [-8.78, 4.13, 36.64], [-10.13, 5.22, 36.38], [-10.12, 0.56, 35.97], [-7.22, 4.33, 35.86], [-7.22, 1.45, 35.45], [-5.88, 0.36, 35.18], [-8.8, 0.88, 34.87], [-6.9, 3.02, 34.77], [-4.53, 5.54, 34.69], [-7.46, 5.56, 34.67], [-6.0, 6.4, 34.31], [-8.91, 5.47, 33.66], [-8.93, 0.83, 33.13], [-7.22, 3.28, 33.06], [-8.79, 4.0, 32.73], [-7.46, 1.63, 32.64], [-6.03, 6.76, 32.66], [-8.87, 6.75, 32.54], [-4.45, 1.59, 32.4], [-5.97, 4.04, 32.1], [-10.08, 3.19, 31.77], [-6.03, 0.85, 32.21], [-6.01, 5.63, 31.39], [-8.92, 6.42, 30.83], [-4.42, 5.46, 30.74], [-7.22, 6.06, 30.2], [-9.83, 2.86, 30.11], [-5.9, 0.9, 30.5], [-8.88, 0.32, 29.86], [-10.32, 1.34, 29.56], [-7.17, 0.32, 29.53], [-15.88, 7.51, 48.64], [-12.85, 1.46, 48.1], [-11.74, 0.23, 48.55], [-14.53, 0.81, 48.2], [-12.4, 2.96, 48.42], [-10.17, 5.89, 48.16], [-13.15, 5.38, 47.8], [-11.81, 6.29, 47.56], [-14.67, 5.48, 47.08], [-14.64, 0.8, 46.38], [-12.87, 3.76, 47.05], [-14.59, 3.94, 46.37], [-13.09, 1.49, 46.25], [-11.72, 6.75, 45.91], [-14.7, 6.73, 45.89], [-10.27, 1.59, 45.92], [-11.62, 4.05, 45.77], [-15.88, 3.25, 45.46], [-11.75, 0.83, 45.39], [-11.77, 5.47, 44.8], [-14.68, 6.41, 44.23], [-10.34, 5.59, 43.81], [-13.22, 5.55, 43.84], [-15.58, 3.01, 43.73], [-11.7, 0.89, 43.66], [-14.58, 0.36, 43.34], [-15.93, 1.45, 43.08], [-15.92, 4.33, 42.67], [-13.02, 0.56, 42.56], [-13.02, 5.22, 42.15], [-11.68, 4.13, 41.89], [-14.59, 4.66, 41.57], [-12.68, 6.77, 41.5], [-10.33, 1.81, 41.39], [-13.24, 1.81, 41.38], [-11.8, 2.67, 40.96], [-14.7, 1.72, 40.42], [-14.7, 4.6, 39.84], [-13.0, 7.0, 39.81], [-14.58, 0.22, 39.57], [-13.23, 5.38, 39.28], [-11.79, 2.99, 39.26], [-14.69, 2.99, 39.26], [-10.33, 5.38, 39.25], [-11.68, 0.22, 38.96], [-15.9, 7.0, 38.72], [-11.79, 4.61, 38.69], [-11.8, 1.72, 38.12], [-14.69, 2.67, 37.57], [-10.34, 1.81, 37.15], [-13.23, 1.81, 37.14], [-15.58, 6.77, 37.03], [-11.7, 4.66, 36.96], [-14.58, 4.13, 36.64], [-15.93, 5.22, 36.38], [-15.92, 0.56, 35.97], [-13.02, 4.33, 35.86], [-13.02, 1.45, 35.45], [-11.68, 0.36, 35.18], [-14.6, 0.92, 34.89], [-12.7, 3.01, 34.78], [-10.32, 5.55, 34.68], [-13.24, 5.58, 34.7], [-11.79, 6.42, 34.28], [-14.69, 5.47, 33.74], [-14.7, 0.88, 33.16], [-12.97, 3.23, 33.08], [-14.54, 4.03, 32.78], [-13.21, 1.59, 32.57], [-11.76, 6.72, 32.62], [-14.73, 6.79, 32.67], [-10.33, 1.6, 32.49], [-11.66, 3.93, 32.15], [-15.86, 3.26, 31.85], [-11.79, 0.78, 32.01], [-11.68, 5.48, 31.42], [-14.75, 6.35, 31.05], [-10.33, 5.62, 30.4], [-13.18, 5.7, 30.56], [-15.34, 2.91, 30.25], [-11.79, 0.64, 30.24], [-14.56, 0.15, 29.94], [-15.69, 1.41, 29.59], [-12.98, 7.13, 29.47]], "largest_force_eV_per_A": 0.047}, "notes_on_the_results": {"warnings": ["Alone, the slab of Si₃N₄ has states deep in its gap, as a face that isn't fully reconstructed does. Its bare levels, the dipole and the work may therefore be far from a real surface's, and so may the line-up where the crystals hardly bond.", "The joined cell has rearranged, moving an atom of Mg in BaMg₂P₂ by 2.2 Å, and another search could end elsewhere.", "The crystals have begun to react or mix, and the values include that. These atoms have lost at least half of their shortest bonds to their own crystal, and are bonded to the other: 1 Mg of BaMg₂P₂ (from P to N)."]}, "run_times": ["structure search with the learned potential PET-MAD and D3 (372 atoms): 2,177 s on 16 vCPUs (AMD EPYC).", "r²SCAN+rVV10 potentials and edges of a bulk crystal in our DFT code, 2 runs (5 to 28 atoms): 4 to 8 s each on 16 vCPUs (AMD EPYC).", "HSE06 band edges of a bulk crystal in our DFT code, 2 runs (5 to 28 atoms): 8 to 12 s each on 16 vCPUs (AMD EPYC).", "r²SCAN+rVV10 relaxation of a slab in our DFT code, 5 runs (120 to 372 atoms): 111 to 1,232 s each on 16 vCPUs (AMD EPYC, Intel Xeon).", "r²SCAN+rVV10 single point of a slab in our DFT code, 2 runs (372 atoms): 324 to 359 s each on 60 vCPUs (Intel Xeon).", "r²SCAN+rVV10 single point of a slab in our DFT code, 3 runs (120 to 252 atoms): 145 to 450 s each on 16 vCPUs (Intel Xeon)."]}